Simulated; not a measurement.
{"reaction": "BBr3 + BCl3 → BBr2Cl + BBrCl2", "what": "Exchange of ligands in the gas: Br on B changes places with Cl on the B of BCl3.", "about": "One reaction of two uncharged molecules in the gas. The first is a precursor for atomic layer or chemical vapour deposition, a fragment of one or the product of its earlier exchanges, and the other a co-reactant, etchant, by-product or radical that it may meet. Such reactions run where doses overlap, and are only analogues of those on a surface. The reaction was listed by rule, so the same pair may react faster in another way, and its molecules may never have been made. Each is taken as a monomer, though some, such as BH3 and many of Al's, dimerise. Formulas show which atoms are joined, and no multiple bonds.", "method": {"program": "PySCF 2.15.1, in Gaussian basis sets with density fitting. Elements beyond Kr have scalar-relativistic core potentials, and lighter ones no relativity.", "search": "The learned potential OrbMol-v2 searched each molecule's shapes, conformers and spins. It sought the path from random guesses with the bonds half made, and by drawing the free molecules together, and followed each saddle down on both sides. Isomers of one complex are taken to interconvert freely.", "structures": "The lowest few forms of each molecule and the lowest path's saddles were relaxed in ωB97X-D3(BJ), in def2-TZVP with def2-SVP on C and H. So were that path's intermediates, and the reactants' complex and the deepest one where the potential binds them by over 34 kJ/mol, in one whole spin. That functional also gave the harmonic vibrations (by finite differences), the dipoles, the Mayer bond orders and the Hirshfeld charges, whose free atoms are spherical, spin-restricted Hartree–Fock ones.", "energies": "Single points on those structures in def2-TZVPD, with no counterpoise correction. ωB97M-V is the main method, and each molecule has the spin that is lowest in it. Open shells are unrestricted, and so is a singlet saddle, pair's complex or molecule with a partly filled d shell, where ωB97X-D3(BJ) finds that lower. Those states were tested for stability only in that functional, from which the others start. The d⁰ molecules of Cr, Ru and Os were tested too, unless a doubt says otherwise, but are taken as open shells only where all four functionals prefer that by 8 kJ/mol or more, since exact exchange favours it. Other singlet molecules are restricted and untested. r²SCAN has no exact exchange, and usually puts barriers too low. Spin–orbit coupling is left out, but for the levels of free O, OH and halogen atoms, which are from separate first-order PBE0 runs in our DFT code.", "CCSD(T)": "On restricted Hartree–Fock orbitals with a frozen core, in def2-TZVPP, plus MP2's change on going to def2-QZVPP. It isn't extrapolated to a complete basis. Transition metals' outer s and p shells, and the d shells of Ga to Br and In to I, are correlated in these valence bases with no counterpoise correction, which overbinds their saddles and complexes (by up to 26 kJ/mol, or 39%, in a few tests in MP2).", "thermal_terms": "Ideal gases at 1 bar, of rigid rotors with unscaled harmonic vibrations, each in one conformer. The entropy of modes under about 100 cm⁻¹ is damped by Grimme's formula. All the methods share these terms.", "rates": "Transition-state theory from the free reactants over each saddle, with Eckart's tunnelling. That is in series with their meeting, as hard spheres 5 Å across, and with the products' parting, by detailed balance with such a meeting (or for a single product, with its falling apart at kT/h). They're forward rates, in the limit of high pressure, with any complex in a steady state. An error of 10 kJ/mol changes one eightfold at 300 °C. The shared entropies' error can be tenfold too, and isn't in the spread."}, "known_errors": ["Against measurements on small molecules, ωB97M-V missed three of our five marks. Its reaction enthalpies are off by 7 kJ/mol on average (8%) in 27 cases with no transition metal, which passed, and by 20 (24%) in 14 with one, which missed. Its 16 rates of abstraction are off threefold on average, which passed. Its 12 other rates are off twentyfold, and their changes between like cases by 106%, which missed. The worst are its only two of transition metals: Ti(NMe2)4 with NH3 is ten million times too slow, for no known reason, and Fe(CO)4 with H2, which changes spin, 20,000 times too fast. Its 20 activation energies are off by 7 kJ/mol (42%), which missed. In that order CCSD(T), which lacks that Ti case, is off by 6%, 16%, elevenfold, eightfold and 21%. Four more cases have no calculated rate. Nearly all the rates are of silanes and germanes, and none is of Mo, W, Ru, Rh or Ir, nor of an exchange between centres, a silylation, an addition to an oxo or a transfer of O.", "In 47 random cases with a rate, most of them small, a separate search from other random starts gave one over ten times higher in 1 (2%), by 300,000 times, and over ten times lower in 2.", "DFT refines only the potential's lowest saddle for a stage, unless that fails. "], "molecules": {"BBr3": {"spin": "singlet", "reacting_bonds": ["B–Br 1.89 Å, order 1.38"], "charges_e": ["B +0.09"], "dipole_D": 0.0, "symmetry_number": 6}, "BCl3": {"spin": "singlet", "reacting_bonds": ["B–Cl 1.74 Å, order 1.33"], "charges_e": ["B +0.16"], "dipole_D": 0.0, "symmetry_number": 6}, "BBr2Cl": {"spin": "singlet", "reacting_bonds": ["B–Cl 1.73 Å, order 1.36"], "charges_e": ["B +0.11"], "dipole_D": 0.04, "symmetry_number": 2}, "BBrCl2": {"spin": "singlet", "reacting_bonds": ["B–Br 1.90 Å, order 1.34"], "charges_e": ["B +0.14"], "dipole_D": 0.05, "symmetry_number": 2}}, "reaction_enthalpy_at_298_K_kJ_mol": {"ωB97M-V": 0.3, "PW6B95-D3(BJ)": 0.6, "PBE0-D3(BJ)": 0.5, "r²SCAN-D4": 0.3, "CCSD(T)": 0.8, "range": "0.5 kJ/mol, of values near zero", "signs": "too near zero to tell"}, "of_which_zero_point_kJ_mol": 0.1, "reaction_entropy_at_298_K_J_mol_K": 18.5, "ωB97M-V_reaction_free_energy_at_1_bar_kJ_mol": {"100 °C": -6.6, "200 °C": -8.5, "300 °C": -10.5, "400 °C": -12.4}, "paths": [{"whole_spin": "singlet", "tries": 192, "path": "The lowest found. A lower one may exist.", "stages": [{"saddle_between": "the reactants' complex and an intermediate with both the old and the new bonds, by descents in DFT", "imaginary_mode_cm-1": "244i", "enthalpy_over_the_free_reactants_at_298_K_kJ_mol": {"ωB97M-V": 57.9, "PW6B95-D3(BJ)": 59.8, "PBE0-D3(BJ)": 50.5, "r²SCAN-D4": 59.3, "CCSD(T)": 62.1, "range": "11.6 kJ/mol, 20% of their mean size", "signs": "agree"}, "of_which_zero_point_kJ_mol": -1.1, "entropy_at_298_K_J_mol_K": -157.7, "parting": ["B–Br 2.02 Å, order 0.99", "B–Cl 1.87 Å, order 0.95"], "forming": ["B–Cl 2.17 Å, order 0.57", "B–Br 2.39 Å, order 0.52"], "charge_on_the_first_reactants_atoms_e": -0.03, "structure_Å": "Br 0.00 0.00 0.00; B 1.75 -0.15 -0.77; Br 2.78 -1.79 -0.21; Br 2.83 1.43 -0.94; Cl 1.44 -0.87 -2.79; B 2.83 -2.10 -2.57; Cl 2.36 -3.77 -2.83; Cl 4.40 -1.53 -3.08"}, {"saddle_between": "an intermediate with both the old and the new bonds and the products' complex, by descents in DFT", "imaginary_mode_cm-1": "213i", "enthalpy_over_the_free_reactants_at_298_K_kJ_mol": {"ωB97M-V": 58.4, "PW6B95-D3(BJ)": 60.1, "PBE0-D3(BJ)": 50.8, "r²SCAN-D4": 59.6, "CCSD(T)": 62.5, "range": "11.7 kJ/mol, 20% of their mean size", "signs": "agree"}, "of_which_zero_point_kJ_mol": -0.8, "entropy_at_298_K_J_mol_K": -159.0, "parting": ["B–Br 2.31 Å, order 0.59", "B–Cl 2.26 Å, order 0.49"], "forming": ["B–Cl 1.86 Å, order 0.99", "B–Br 2.02 Å, order 0.97"], "charge_on_the_first_reactants_atoms_e": 0.0, "structure_Å": "Br 0.00 0.00 0.00; B -1.69 0.42 0.83; Br -2.32 -0.71 2.24; Br -3.26 0.30 -0.86; Cl -1.83 2.90 -2.00; B -3.03 2.31 -0.87; Cl -1.96 2.23 1.11; Cl -4.49 3.22 -0.55"}], "lowest_complexes_found": [{"what": "an intermediate with both the old and the new bonds", "enthalpy_over_the_free_reactants_at_298_K_kJ_mol": {"ωB97M-V": 57.4, "PW6B95-D3(BJ)": 59.4, "PBE0-D3(BJ)": 48.0, "r²SCAN-D4": 60.7, "range": "12.7 kJ/mol, 23% of their mean size", "signs": "agree"}, "entropy_at_298_K_J_mol_K": -154.7, "parting": ["B–Br 2.11 Å, order 0.82", "B–Cl 1.97 Å, order 0.78"], "forming": ["B–Cl 1.95 Å, order 0.81", "B–Br 2.13 Å, order 0.81"], "charge_on_the_first_reactants_atoms_e": 0.0}]}], "rates": {"°C": [100, 200, 300, 400], "log10_rate_constant_cm3_per_molecule_and_s": {"ωB97M-V": [-23.2, -21.4, -20.2, -19.3], "PW6B95-D3(BJ)": [-23.5, -21.6, -20.3, -19.4], "PBE0-D3(BJ)": [-22.2, -20.6, -19.5, -18.7], "r²SCAN-D4": [-23.4, -21.5, -20.3, -19.4], "CCSD(T)": [-23.8, -21.8, -20.5, -19.6], "range": [1.6, 1.2, 1.0, 0.9]}, "ωB97M-V_log10_chance_per_collision": [-13.6, -11.8, -10.6, -9.8], "ωB97M-V_limited_at_300_°C_by": "a saddle", "ωB97M-V_tunnelling_factor_at_the_highest_saddle": [1.0, 1.0, 1.0, 1.0]}, "run_times": ["search over shapes, conformers and spins, with the learned potential OrbMol-v2, 4 runs (4 atoms): 11 to 14 s each on 4 vCPUs (AMD EPYC).", "ωB97X-D3(BJ) relaxations and vibrations, and single points in four functionals, in PySCF, 3 runs (4 atoms): 57 to 130 s each on 8 vCPUs (AMD EPYC).", "ωB97X-D3(BJ) relaxations and vibrations, and single points in four functionals, in PySCF (4 atoms): 66 s on 4 vCPUs (AMD EPYC).", "search for a reaction's path, with the learned potential OrbMol-v2, 2 runs (8 atoms): 153 to 195 s each on 16 vCPUs (AMD EPYC).", "ωB97X-D3(BJ) saddle search and vibrations, and single points in four functionals, in PySCF, 2 runs (8 atoms): 1,308 to 1,720 s each on 16 vCPUs (AMD EPYC).", "ωB97X-D3(BJ) relaxation of a complex, its vibrations, and single points in four functionals, in PySCF (8 atoms): 900 s on 16 vCPUs (AMD EPYC).", "CCSD(T) in a triple-zeta basis, and MP2 in that and a quadruple-zeta one, in PySCF, 2 runs (8 atoms): 2,103 to 2,419 s each on 32 vCPUs (AMD EPYC, Intel Xeon).", "CCSD(T) in a triple-zeta basis, and MP2 in that and a quadruple-zeta one, in PySCF, 3 runs (4 atoms): 47 to 186 s each on 8 vCPUs (AMD EPYC).", "CCSD(T) in a triple-zeta basis, and MP2 in that and a quadruple-zeta one, in PySCF (4 atoms): 63 s on 4 vCPUs (AMD EPYC)."]}